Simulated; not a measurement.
{"series": "Adsorption of the hydrides of Ge, As, Se and Br on Si(111), with one H on each top Si atom", "what_changes": "the element", "about": "These values are gathered from the members' own records, and the series may have further members that aren't given here. A pair of members is compared in the methods that have both. The methods disagree on it if two put it in opposite orders, each by more than any stated margin, and it's otherwise too close to tell if one is within that margin. Signs are counted likewise. A percentage is null where the mean size is within the margin. Agreement between methods doesn't show that they're right.", "quantities": [{"quantity": "adsorption energy, in eV", "methods_and_checks": ["Plane-wave PAW DFT, with one adsorbate in a periodic slab's cell. A learned potential proposed the poses, r²SCAN+rVV10 relaxed the best, and the other functionals took its lowest structure, which they relaxed again on metals and left as it was elsewhere, so another form may be lower in them. Each value is for the lowest structure found in which the adsorbate stays whole, counted from the clean slab and the free adsorbate, and is negative for binding. A member that reacted in every start, or in effect in its lowest structure, is missing. Reactions weren't searched for and no barrier was calculated, so a member with no remark on a lower product may be only metastable too. Members can also differ in their cell, as each one's coverage shows, and unlike surfaces in their slab's thickness and in how fully they're ended."], "members": [{"member": "GeH4", "note": "0.9 per nm²; no bond to the surface; its class is unchecked against measurements", "r²SCAN+rVV10": -0.12, "rev-vdW-DF2": -0.14, "RPBE-D3": -0.15, "HSE06-D3": -0.22, "ωB97M-V": -0.18}, {"member": "AsH3", "note": "0.9 per nm²; no bond to the surface; its class is unchecked against measurements", "r²SCAN+rVV10": -0.13, "rev-vdW-DF2": -0.14, "RPBE-D3": -0.15, "HSE06-D3": -0.22, "ωB97M-V": -0.17}, {"member": "H2Se", "note": "0.9 per nm²; no bond to the surface; its class is unchecked against measurements", "r²SCAN+rVV10": -0.12, "rev-vdW-DF2": -0.13, "RPBE-D3": -0.15, "HSE06-D3": -0.2, "ωB97M-V": -0.15}, {"member": "HBr", "note": "0.9 per nm²; no bond to the surface; its class is unchecked against measurements", "r²SCAN+rVV10": -0.13, "rev-vdW-DF2": -0.14, "RPBE-D3": -0.15, "HSE06-D3": -0.2, "ωB97M-V": -0.13}], "agreement": {"margin": 0.05, "all methods": {"on_each_member's_sign": {"agree": 4, "disagree": 0}, "on_each_pair's_order": {"agree": 0, "disagree": 0, "too_close_to_tell": 6}}, "rev-vdW-DF2 against r²SCAN+rVV10": {"on_each_member's_sign": {"agree": 4, "disagree": 0}, "on_each_pair's_order": {"agree": 0, "disagree": 0, "too_close_to_tell": 6}, "mean_difference": -0.0125, "mean_absolute_difference_as_percent_of_the_mean_size": 10.0, "mean_absolute_difference_in_changes_between_members_as_percent_of_their_mean_size": null}, "RPBE-D3 against r²SCAN+rVV10": {"on_each_member's_sign": {"agree": 4, "disagree": 0}, "on_each_pair's_order": {"agree": 0, "disagree": 0, "too_close_to_tell": 6}, "mean_difference": -0.025, "mean_absolute_difference_as_percent_of_the_mean_size": 20.0, "mean_absolute_difference_in_changes_between_members_as_percent_of_their_mean_size": null}, "HSE06-D3 against r²SCAN+rVV10": {"on_each_member's_sign": {"agree": 4, "disagree": 0}, "on_each_pair's_order": {"agree": 0, "disagree": 0, "too_close_to_tell": 6}, "mean_difference": -0.085, "mean_absolute_difference_as_percent_of_the_mean_size": 68.0, "mean_absolute_difference_in_changes_between_members_as_percent_of_their_mean_size": null}, "ωB97M-V against r²SCAN+rVV10": {"on_each_member's_sign": {"agree": 4, "disagree": 0}, "on_each_pair's_order": {"agree": 0, "disagree": 0, "too_close_to_tell": 6}, "mean_difference": -0.0325, "mean_absolute_difference_as_percent_of_the_mean_size": 26.0, "mean_absolute_difference_in_changes_between_members_as_percent_of_their_mean_size": null}}}]}